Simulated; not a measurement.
{"formula": "Rb5LaO4", "space_group": "Pmmn", "property": "band gap", "method": {"name": "HSE06, without phonons or spin–orbit coupling, but for the values that name the coupling", "program": "dft", "known_error": "In our tests on 150 semiconductors to which it gave 1 to 4 eV, HSE06 missed the measured gap by 0.3 eV on average, and was up to about 1 eV too narrow in ionic ones."}, "caution": "The crystal's structure or ground state is in some doubt; see the notes after the results.", "structure": {"origin_choice": 2, "cell": {"a": 8.673, "b": 9.064, "c": 6.566}, "sites": [["Rb", "2a", 0.25, 0.25, 0.1794], ["Rb", "8g", 0.0127, 0.5603, 0.2578], ["La", "2b", 0.25, 0.75, 0.784], ["O", "4e", 0.25, 0.5352, 0.9721], ["O", "4f", 0.5256, 0.25, 0.398]], "relaxed_in": "r²SCAN+rVV10", "starting_structure": "a guess, made by putting other elements into another crystal's structure, and relaxing or resizing it with learned potentials"}, "values": {"band_gap_eV": 2.8, "gap_type": "direct", "valence_top_at": "Γ", "conduction_bottom_at": "Γ", "least_direct_gap_eV": 2.8, "band_gap_with_spin_orbit_eV": 2.79}, "ground_state": {"method": "r²SCAN+rVV10", "program": "dft", "energy_above_hull_meV_per_atom": 28, "band_gap_eV": 1.77, "magnetic_order": "none"}, "notes_on_the_results": {"notes": ["The gap with spin–orbit coupling is HSE06's, less the 0.01 eV that the coupling takes from the gap in r²SCAN on this structure.", "The remaining notes are on the crystal's structure and ground state.", "Learned potentials relaxed some other structures of this formula and put them higher, and DFT didn't calculate them, so one may still be lower."]}, "run_times": {"this_property": ["HSE06 single point with band energies (20 atoms, 24 k-points, bands at 4 k-points): 23 s on 32 vCPUs (Intel Xeon).", "r²SCAN single point, 2 runs (20 atoms): 26 s (24 k-points) and 39 s (72 k-points) on 4 vCPUs (Intel Xeon).", "r²SCAN single point with band energies (20 atoms, 24 k-points, bands at 57 k-points): 17 s on 16 vCPUs (Intel Xeon).", "r²SCAN single point with band energies (20 atoms, 24 k-points, bands at 4 k-points): 23 s on 4 vCPUs (Intel Xeon).", "r²SCAN+SOC single point with band energies (20 atoms, 24 k-points, with a search for the band edges over many further k-points): 22 s on 16 vCPUs (AMD EPYC).", "Together these used 29 vCPU-minutes.", "Of these, the runs added for a study of the band edges with spin–orbit coupling (methods run: r²SCAN, r²SCAN+SOC) used 16 vCPU-minutes.", "A calculation may also rest on runs that weren't added for it."]}}